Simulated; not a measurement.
{"property": "segregation of a dopant, solute or vacancy to a planar fault", "host": "Al3Sc", "host_structure": "L1₂", "fault": "superlattice intrinsic stacking fault on (1 1 1), with a shift of 1/3[-1 -1 2]", "guest": "Al on a site of Sc", "series": ["Guests on sites of Sc at the superlattice intrinsic stacking fault on (1 1 1), with a shift of 1/3[-1 -1 2] in L1₂ Al3Sc"], "definition": "A segregation energy is that of the cell with the guest at a site, less that with it at the reference, 10.6 Å from the fault's middle. A negative one means that the fault binds the guest.", "method": "r²SCAN in our DFT code, with plane waves and PAW, in a fixed periodic cell of 120 sites, in which the faults lie 24 Å apart and the guest 10.0 Å from its images. The learned potential PET-MAD, which knows no charge, relaxed 15 starts, with the guest or its neighbours pushed off each site. r²SCAN relaxed every atom, from each ideal site, keeping each start's symmetry. The plane waves faded out smoothly about a cutoff of 330 eV, with Gaussian smearing of 0.2 eV, and energies are taken to zero width. It was relaxed on 3×3×1 k-points, and its energy is on 7×7×2. Our DFT code's search for lower electronic states ran on each final structure, on the coarser mesh, and included magnetic ones. PBEsol and RPBE repeated the main sites as single points on r²SCAN's structures, at 300 and 300 eV. The structures were scaled by 0.996 for PBEsol and 1.013 for RPBE, which brings the pure host to that functional's own volume. As one of a random few per cent, r²SCAN's single points were repeated in VASP 6.6.1, at 520 eV and from our DFT code's moments, on the coarser mesh and with our DFT code's change to the finer one added. There is no spin–orbit coupling, and no vibration or temperature. Neighbours are listed out to 3.53 Å, or to 1.22 times the nearest one's distance if that is more.", "known_errors": "These segregation energies haven't been checked against measurements. Wider or longer cells, or denser k-meshes, moved the energies of ten substitutional solutes in nonmagnetic elemental metals by 0.005 eV (5%) on average, and at most by 0.02. Larger cells weren't tried in compounds. A search with three times the starts and no symmetry changed one of 13 cases drawn at random, none of them an interstitial, by over 0.01 eV. That was Ni in TiN, by 0.06, which can leave its site in several directions. A metal's expansion is an estimate, corrected by the finer mesh's stress and a guessed stiffness, and can differ by 0.05 Å from its relaxed structure's.", "segregation_energy_on_the_site_nearest_the_fault's_middle_eV": {"r2SCAN": -0.398, "PBEsol": -0.37, "RPBE": -0.332, "r2SCAN in VASP": -0.398}, "agreement": "The methods agree on the sign. They span 0.066, or 18% of their mean size.", "sites": [{"height_ang": 1.14, "segregation_energy_eV": {"r2SCAN": -0.398, "PBEsol": -0.37, "RPBE": -0.332, "r2SCAN in VASP": -0.398}, "r2SCAN": {"without_the_guest": {"neighbours_ang": "9 Al at 2.891, 3 Al at 2.910", "bader_charge_e": 1.28}, "neighbours_ang": "3 Al at 2.797, 6 Al at 2.840, 1 Al at 2.860, 2 Al at 2.866", "move_off_the_site_ang": 0.06, "bader_charge_e": 0.08, "segregation_on_the_coarser_mesh_eV": -0.409}}, {"height_ang": 3.5, "segregation_energy_eV": {"r2SCAN": -0.239, "PBEsol": -0.226, "RPBE": -0.207, "r2SCAN in VASP": -0.237}, "r2SCAN": {"without_the_guest": {"neighbours_ang": "9 Al at 2.891, 3 Al at 2.919", "bader_charge_e": 1.26}, "neighbours_ang": "3 Al at 2.807, 2 Al at 2.843, 4 Al at 2.849, 3 Al at 2.888", "move_off_the_site_ang": 0.07, "bader_charge_e": 0.13, "segregation_on_the_coarser_mesh_eV": -0.246}}, {"height_ang": 5.85, "segregation_energy_eV": {"r2SCAN": -0.031}, "r2SCAN": {"without_the_guest": {"neighbours_ang": "3 Al at 2.881, 6 Al at 2.890, 3 Al at 2.902", "bader_charge_e": 1.26}, "neighbours_ang": "9 Al at 2.839, 3 Al at 2.843", "move_off_the_site_ang": 0.02, "bader_charge_e": 0.2, "segregation_on_the_coarser_mesh_eV": -0.026}}, {"height_ang": 8.22, "segregation_energy_eV": {"r2SCAN": -0.004}, "r2SCAN": {"without_the_guest": {"neighbours_ang": "12 Al at 2.891", "bader_charge_e": 1.26}, "neighbours_ang": "3 Al at 2.836, 2 Al at 2.839, 5 Al at 2.844, 2 Al at 2.850", "move_off_the_site_ang": 0.01, "bader_charge_e": 0.19, "segregation_on_the_coarser_mesh_eV": -0.009}}, {"height_ang": 10.58, "role": "the reference", "stands_at_eV": 0.0, "r2SCAN": {"without_the_guest": {"neighbours_ang": "12 Al at 2.891", "bader_charge_e": 1.26}, "neighbours_ang": "7 Al at 2.840, 3 Al at 2.844, 2 Al at 2.850", "move_off_the_site_ang": 0.01, "bader_charge_e": 0.18}}], "change_in_the_fault's_energy_for_each_percent_of_those_sites_mJ_per_m2": {"about": "It's an estimate for dilute guests spread at random, with no segregation. One part sums the energies on the 6 atomic planes of Sc nearest the fault, and is uncertain by about 0.2, from the reference alone. The other is from the fault's own stress, as each per cent changes the lattice by −0.004%, taken as alike along all axes.", "r2SCAN": -7.2, "its_parts": {"from_the_sites": -7.4, "from_the_lattice": 0.2}}, "relaxation_volume_at_the_reference_from_the_cell's_pressure_r2SCAN_ang3": -0.9, "clean_fault_r2SCAN": {"energy_mJ_per_m2": 224, "expansion_along_the_normal_ang": -0.08, "volume_for_each_site_ang3": 17.03}, "perfect_crystal_r2SCAN": {"space_group": "Pm-3m (221)", "unstrained_cell_to_which_the_indices_refer": {"a_ang": 4.087, "b_ang": 4.087, "c_ang": 4.087, "alpha": 90.0, "beta": 90.0, "gamma": 90.0}, "bulk_modulus_at_fixed_shape_and_sites_GPa": 94}, "structures_r2SCAN": {"about": "The atoms are those nearest the guest, in Å from it, with z along the fault's normal.", "cell_ang": [[8.669, -5.005, 0.0], [0.0, 10.01, 0.0], [-2.89, -1.668, 23.551]], "at_a_height_of_1.14_ang": ["Al 0.000 0.000 0.000", "Al -1.419 -0.819 2.265", "Al 1.419 -0.819 2.267", "Al 0.001 1.639 2.267", "Al -1.460 -2.433 -0.038", "Al -2.837 -0.048 -0.038", "Al 1.463 -2.434 -0.039", "Al -1.376 2.484 -0.039", "Al 2.842 -0.047 -0.038", "Al 1.380 2.485 -0.038", "Al -1.443 -0.833 -2.325", "Al 1.451 -0.835 -2.327", "Al 0.002 1.674 -2.327", "Sc 0.000 -3.376 2.302", "Sc -2.924 1.688 2.302", "Sc 2.924 1.688 2.304", "Sc 0.004 -3.390 -2.371", "Sc -2.934 1.698 -2.371", "Sc 2.942 1.698 -2.373", "Sc 0.004 0.003 -4.707", "Al -4.216 -2.434 -0.036", "Al 4.220 -2.434 -0.036", "Al 0.002 4.872 -0.036", "Al -1.371 4.096 -2.372", "Al 2.862 -3.235 -2.372", "Al 4.236 -0.856 -2.371", "Al 1.377 4.097 -2.371", "Al -1.446 0.836 4.646", "Al 0.001 -1.670 4.646", "Al 1.447 0.836 4.646"], "at_the_reference": ["Al 0.000 0.000 0.000", "Al -1.423 -0.822 2.312", "Al -1.419 -2.460 -0.011", "Al -2.840 0.001 -0.011", "Al 1.426 -0.822 2.316", "Al 2.841 -0.003 -0.008", "Al 0.001 1.646 2.316", "Al 1.418 2.462 -0.008", "Al 1.423 -2.462 -0.008", "Al -1.421 2.463 -0.008", "Al 1.419 0.819 -2.325", "Al -0.002 -1.643 -2.329", "Al -1.424 0.820 -2.329", "Sc 0.001 -3.368 2.363", "Sc -2.916 1.685 2.363", "Sc 2.917 1.684 2.365", "Sc 2.918 -1.688 -2.377", "Sc -0.002 3.371 -2.377", "Sc -2.921 -1.687 -2.380", "Al 1.447 0.836 4.701", "Al 0.002 -1.670 4.701", "Al -1.446 0.837 4.701", "Al -4.327 -0.823 2.350", "Al -2.876 -3.336 2.350", "Al 2.879 -3.336 2.349", "Al -1.450 4.161 2.349", "Al 4.323 0.823 -2.368", "Al 2.874 3.332 -2.368", "Al 1.447 -4.158 -2.367", "Al -2.878 3.332 -2.367"]}, "run_times": ["r²SCAN relaxation of the perfect crystal, in our DFT code (4 atoms): 14 s on 8 vCPUs (AMD EPYC).", "a search of a boundary's structures on the learned potential PET-MAD (40 atoms): 38 s on 16 vCPUs (Intel Xeon).", "r²SCAN relaxation of a fault, with single points of it and of the perfect crystal, in our DFT code (40 atoms): 290 s on 16 vCPUs (AMD EPYC).", "a search of a guest's sites and forms on the learned potential PET-MAD (120 atoms): 67 s on 16 vCPUs (AMD EPYC).", "r²SCAN runs of the wide cell without a guest, in our DFT code, 2 runs (120 atoms): 39 to 127 s each on 16 vCPUs (AMD EPYC).", "r²SCAN relaxation and single point of a guest at one site, in our DFT code, 5 runs (120 atoms): 229 to 332 s each on 16 vCPUs (AMD EPYC).", "PBEsol search for the perfect crystal's volume, in our DFT code (4 atoms): 5 s on 8 vCPUs (AMD EPYC).", "PBEsol single points on r²SCAN's structures, in our DFT code, 3 runs (120 atoms): 135 to 358 s each on 16 vCPUs (AMD EPYC, Intel Xeon).", "RPBE search for the perfect crystal's volume, in our DFT code (4 atoms): 6 s on 8 vCPUs (AMD EPYC).", "RPBE single points on r²SCAN's structures, in our DFT code, 3 runs (120 atoms): 331 to 437 s each on 16 vCPUs (Intel Xeon)."]}